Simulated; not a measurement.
{"material": "Pnma Sb₂Se₃(100) on I4mm BaSrTi₂O₆(110) [perovskite (100)]", "family": "junctions of semiconductors and insulators", "design": {"substrate": "BaSrTi2O6", "film": "Sb2Se3", "fit": 1}, "method": "One abrupt interface between two stoichiometric slabs in vacuum, at 0 K, with the film strained to the substrate. Indices are on the axes of each space group's standard setting. Each crystal was relaxed beforehand in r²SCAN+rVV10 in VASP. The learned potential PET-MAD ranked its faces and endings, and with D3 chose the arrangement, and but for magnetic metals and some other magnets set the film's thinning and inner displacements and each slab's far face, which DFT holds as they are. r²SCAN+rVV10 in our DFT code (PAW, 480 eV, dipole correction) relaxed up to 6 Å on each side of the interface, and the same atoms of each slab alone, for up to three pairs of endings. The values are those of the pair with the highest work of separation less the cost of its two cuts, which is the potential's less what the bare slabs gain in DFT. Band edges are those of the unstrained bulk crystals in HSE06, plus any spin–orbit shift from r²SCAN in VASP, lined up by the atoms' potentials in each slab's middle, and followed to the interface along any field there.", "check_against_measurements": {"summary": "The valence offsets were compared with published measurements on 103 pairs, whatever face was measured, and the conduction offsets on 40, many of them derived from measured gaps. They were 0.91 and 0.93 eV off (root mean square). Half of the valence offsets were within 0.38 eV, but 19 missed by over 1 eV, and the worst by 3.9 eV. Sorted afterwards, those with a face that is said to be made neutral by a partly filled plane, or with a warning of a field, did no better than predicting no change, and those with a gap of over 6 eV were about 1.2 eV off. The work and the dipole are unchecked. About a fifth of the library was added after this comparison: most of its magnets, ordered alloys and semimetals, every crystal of over 24 atoms, and those with Pr, Nd or a noble gas.", "properties": {"valence offset": {"bar": "missed, with a mean error in a change of 0.92 eV, against a bar of 0.35 and 1.76 for predicting no change", "least_change_taken_as_resolved": "0.95 eV"}, "conduction offset": {"bar": "missed, with a mean error in a change of 0.70 eV, against a bar of 0.35 and 1.42 for predicting no change", "least_change_taken_as_resolved": "0.95 eV"}}}, "known_limit": "Our DFT code often warns that a k-mesh, which is shifted off Γ, lacks the crystal's symmetry. For 107 bulk crystals with that warning, the HSE06 gaps were within 0.1 eV of VASP's. Its effect on the slabs is untested.", "warnings": ["BaSrTi₂O₆ is a small ordered cell, which stands for a crystal whose mixed atoms are usually disordered. Its gap and band edges may differ from a random one's by a few tenths of an eV.", "Nothing tests how far the two crystals would react in time, or whether this interface could be grown. Other faces, endings or oxygen contents can give very different values."], "substrate": {"formula": "BaSrTi2O6", "space_group": "I4mm", "lattice_lengths_A": [5.577, 5.577, 7.928], "face": "(110)", "cells_in_the_ending": 1, "outer_planes_before_relaxing": "Ti₂O₄, BaSrO₂ at 2.0 Å", "on_the_relaxed_bare_face": "each element's outermost atom lies at a depth of 0.0 Å for O, 0.1 Å for Ti, 1.8 Å for Sr and 1.9 Å for Ba", "hse06_gap_eV": 3.31, "r2scan_rvv10_gap_without_spin_orbit_coupling_eV": 2.23, "spin_orbit_coupling_included": true, "bare_ionisation_energy_eV": 7.31, "bare_electron_affinity_eV": 4.01}, "film": {"formula": "Sb2Se3", "space_group": "Pnma", "lattice_lengths_A": [11.993, 3.991, 11.636], "face": "(100)", "cells_in_the_ending": 1, "outer_planes_before_relaxing": "Se, SbSe at 0.9 Å, SbSe at 2.0 Å, SbSe at 3.0 Å", "on_the_relaxed_bare_face": "each element's outermost atom lies at a depth of 0.0 Å for Se and 0.8 Å for Sb", "note": "The lattice lengths are the unstrained crystal's, and the bare levels the strained film's.", "hse06_gap_eV": 1.34, "r2scan_rvv10_gap_without_spin_orbit_coupling_eV": 1.12, "spin_orbit_coupling_included": true, "bare_ionisation_energy_eV": 5.47, "bare_electron_affinity_eV": 4.13}, "fit": "2 cells of Sb₂Se₃(100) on 3 of BaSrTi₂O₆(110), with [010] along [001], in 93.8 Å² and 230 atoms; the film is strained by +1.7% and −0.7% in the plane and −0.3% along its normal", "values": {"valence_offset_eV": 1.53, "conduction_offset_eV": -0.43, "work_of_separation_J_per_m2": 0.42, "shortest_distance_across_A": 2.66, "interface_dipole_eV": -0.31, "alignment": "straddling (type I), with the lower conduction edge in Sb₂Se₃ and the higher valence edge in Sb₂Se₃"}, "standard_errors": {}, "definitions": {"valence_offset_eV": "The film's valence edge less the substrate's.", "conduction_offset_eV": "The film's conduction edge less the substrate's.", "work_of_separation_J_per_m2": "The energy to part the interface into two relaxed slabs, with the film still strained.", "shortest_distance_across_A": "The shortest distance between an atom of the substrate and one of the film.", "interface_dipole_eV": "How far joining raises the film's levels against the substrate's, from where a common vacuum level puts them."}, "search": ["the learned potential PET-MAD, with D3's dispersion, relaxed 32 placings of 2 pairs of endings, and has a work of separation of 0.45 J/m² for this one", "BaSrTi₂O₆ ends, before relaxing and in one cell of its face, in Ti₂O₄, BaSrO₂ at 2.0 Å", "Sb₂Se₃ ends, before relaxing and in one cell of its face, in Se, SbSe at 0.9 Å, SbSe at 2.0 Å, SbSe at 3.0 Å", "BaSrTi₂O₆'s indices are on its ordered cell's axes, and its (110) is the (100) face of its parent perovskite"], "other_endings": ["in the same DFT with BaSrTi₂O₆ ending in BaSrO₂, Ti₂O₄ at 2.0 Å, which ranks 0.11 J/m² behind: valence offset −0.58 eV, conduction offset −2.54 eV, dipole +0.72 eV and work of separation 0.31 J/m², with a bare ionisation energy of 4.17 eV for BaSrTi₂O₆ and Se–O nearest across (its joined cell's furthest atom, of Sr, moved 0.28 Å; less sure, for a field in a slab)"], "bonding": "shortest distance across 2.66 Å (Se–Ti, the film's atom first); contacts within 1.17 times their covalent radii and 0.7 Å of both atoms' shortest: Se–Ti 2.1 per nm² at 2.66 Å", "structure": {"cell_A": [[-5.62, 5.591, 0.0], [-5.534, -11.183, 0.0], [0.0, 0.0, 56.0]], "symbols": "Ba Sr O O O Ti Ti O O O Ba Sr O O O Ti Ti O O O Ba Sr O O O Ti Ti O O O Ba Sr O O O Ti Ti O O O Ba Sr O O O Ti Ti O O O Ba Sr O O O Ti Ti O O O Ba Sr O O O Ti Ti O O O Ba Sr O O O Ti Ti O O O Ba Sr O O O Ti Ti O O O Ba Sr O O O Ti Ti O O O Ba Sr O O O Ti Ti O O O Ba Sr O O O Ti Ti O O O Ba Sr O O O Ti Ti O O O Ba Sr O O O Ti Ti O O O Ba Sr O O O Ti Ti O O O Se Sb Se Se Sb Sb Se Se Sb Se Se Sb Se Se Sb Sb Se Se Sb Se Se Sb Se Se Sb Sb Se Se Sb Se Se Sb Se Se Sb Sb Se Se Sb Se Se Sb Se Se Sb Sb Se Se Sb Se Se Sb Se Se Sb Sb Se Se Sb Se Se Sb Se Se Sb Sb Se Se Sb Se Se Sb Se Se Sb Sb Se Se Sb Se", "substrate_atoms": 150, "positions_from_the_learned_potential_A": [[-2.79, -2.78, 6.51], [-5.59, 0.01, 6.79], [-2.84, -5.56, 6.52], [-5.64, 2.87, 6.52], [-4.23, -1.36, 8.46], [-2.8, 0.01, 8.42], [-5.58, -2.79, 8.42], [-1.45, -1.36, 8.44], [-4.22, -4.14, 8.44], [-7.04, 1.43, 8.43], [-5.61, 0.02, 10.47], [-2.78, -2.78, 10.47], [-5.67, 2.84, 10.45], [-2.81, -5.53, 10.45], [-7.05, 1.45, 12.4], [-5.58, -2.8, 12.4], [-2.79, -0.0, 12.4], [-4.23, -4.13, 12.4], [-1.45, -1.34, 12.4], [-4.24, -1.35, 12.41], [-2.81, -2.77, 14.37], [-5.6, 0.01, 14.37], [-2.82, -5.54, 14.37], [-5.66, 2.85, 14.37], [-4.24, -1.35, 16.34], [-2.79, -0.0, 16.35], [-5.58, -2.8, 16.35], [-1.45, -1.34, 16.35], [-4.23, -4.13, 16.35], [-7.05, 1.45, 16.35], [-5.62, 0.02, 18.32], [-2.79, -2.79, 18.32], [-5.66, 2.84, 18.32], [-2.82, -5.54, 18.32], [-7.09, 1.44, 20.27], [-5.53, -2.78, 20.26], [-2.75, 0.02, 20.29], [-4.26, -4.14, 20.29], [-1.49, -1.34, 20.28], [-4.27, -1.37, 20.29], [-2.79, -2.76, 22.32], [-5.57, 0.03, 22.41], [-2.85, -5.56, 22.27], [-5.69, 2.83, 22.24], [-4.34, -1.39, 24.26], [-2.69, 0.05, 24.16], [-5.53, -2.79, 24.12], [-1.49, -1.3, 24.16], [-4.32, -4.16, 24.25], [-7.13, 1.4, 24.27], [-8.36, -8.37, 6.51], [-5.53, -11.17, 6.79], [-2.87, 0.03, 6.52], [-5.58, -8.32, 6.52], [-4.26, 4.23, 8.46], [-8.36, -5.58, 8.42], [-5.6, 2.8, 8.42], [-7.01, -6.95, 8.44], [-4.24, 1.45, 8.44], [-1.44, 1.43, 8.43], [-5.55, -11.16, 10.47], [-8.35, -8.38, 10.47], [-5.61, -8.34, 10.45], [-2.84, 0.06, 10.45], [-1.46, 1.45, 12.4], [-5.6, 2.79, 12.4], [-8.36, -5.59, 12.4], [-4.26, 1.46, 12.4], [-7.01, -6.93, 12.4], [-4.27, 4.25, 12.41], [-2.83, 2.82, 14.37], [-0.01, 0.01, 14.37], [-2.85, 0.05, 14.37], [-5.6, -8.33, 14.37], [-4.27, 4.25, 16.34], [-8.36, -5.59, 16.35], [-5.6, 2.79, 16.35], [-7.01, -6.93, 16.35], [-4.26, 1.46, 16.35], [-1.46, 1.45, 16.35], [-0.02, 0.02, 18.32], [-2.82, 2.8, 18.32], [-5.6, -8.34, 18.32], [-2.84, 0.06, 18.32], [-1.48, 1.44, 20.29], [-5.56, 2.81, 20.29], [-8.31, -5.57, 20.26], [-4.28, 1.47, 20.27], [-7.04, -6.93, 20.26], [-4.29, 4.24, 20.3], [-8.35, -8.35, 22.29], [-11.13, -5.57, 22.35], [-2.92, 0.04, 22.24], [-5.6, -8.31, 22.24], [-4.32, 4.25, 24.17], [-8.27, -5.56, 24.11], [-5.51, 2.84, 24.16], [-7.04, -6.9, 24.19], [-4.34, 1.45, 24.17], [-1.49, 1.43, 24.17], [-8.39, -2.78, 6.51], [-5.56, -5.58, 6.79], [-8.43, -5.56, 6.52], [-5.61, -2.72, 6.52], [-4.2, -6.95, 8.46], [-2.77, -5.58, 8.42], [-5.55, -8.38, 8.42], [-7.04, -1.36, 8.44], [-9.81, -4.14, 8.44], [-7.01, -4.16, 8.43], [-5.58, -5.57, 10.47], [-8.38, -2.78, 10.47], [-5.64, -2.75, 10.45], [-8.4, -5.53, 10.45], [-7.02, -4.14, 12.4], [-5.55, -8.39, 12.4], [-8.39, -0.0, 12.4], [-9.82, -4.13, 12.4], [-7.04, -1.34, 12.4], [-4.21, -6.94, 12.41], [-8.4, -2.77, 14.37], [-5.57, -5.58, 14.37], [-8.41, -5.54, 14.37], [-5.63, -2.74, 14.37], [-4.21, -6.94, 16.34], [-8.39, -0.0, 16.35], [-5.55, -8.39, 16.35], [-7.04, -1.34, 16.35], [-9.82, -4.13, 16.35], [-7.02, -4.14, 16.35], [-5.59, -5.57, 18.32], [-8.38, -2.79, 18.32], [-5.63, -2.75, 18.32], [-8.41, -5.54, 18.32], [-7.05, -4.15, 20.26], [-5.5, -8.37, 20.26], [-8.34, 0.02, 20.26], [-9.84, -4.13, 20.29], [-7.07, -1.34, 20.28], [-4.23, -6.95, 20.28], [-8.37, -2.76, 22.3], [-5.54, -5.57, 22.37], [-8.4, -5.53, 22.25], [-5.64, -2.77, 22.27], [-4.28, -6.95, 24.25], [-8.34, 0.01, 24.12], [-5.47, -8.35, 24.1], [-7.1, -1.33, 24.26], [-9.89, -4.14, 24.18], [-7.08, -4.17, 24.26], [-8.61, -2.75, 49.49], [-8.43, -5.37, 48.63], [-5.03, -1.96, 48.69], [-8.48, -8.25, 47.53], [-7.32, -1.45, 47.46], [-3.14, -0.06, 46.52], [-7.75, -4.7, 46.25], [-5.59, 0.29, 45.44], [-7.7, -7.46, 45.2], [-2.06, 1.02, 44.38], [-7.64, -1.78, 43.43], [-4.95, -1.87, 42.65], [-8.34, -5.29, 42.44], [-4.98, 0.89, 41.57], [-8.77, -2.91, 41.29], [-1.9, 1.19, 40.53], [-5.69, -2.62, 40.27], [-7.86, -7.61, 39.38], [-5.72, 0.15, 39.19], [-3.03, 0.06, 38.4], [-8.61, -2.73, 37.44], [-8.48, -5.44, 36.66], [-5.09, -2.02, 36.46], [-8.45, -8.2, 35.58], [-7.47, -1.6, 35.31], [-3.19, -0.11, 34.55], [-7.75, -4.7, 34.28], [-5.58, 0.3, 33.4], [-7.72, -7.46, 33.2], [-2.06, 1.02, 32.42], [-7.62, -1.79, 31.48], [-4.88, -1.86, 30.63], [-8.22, -5.2, 30.48], [-5.05, 0.79, 29.59], [-8.56, -2.73, 29.26], [-6.97, -9.58, 28.92], [-5.74, -2.71, 28.29], [-7.78, -7.58, 27.38], [-5.6, 0.25, 27.09], [-2.95, 0.09, 26.8], [-5.8, -5.55, 49.49], [-5.62, -8.17, 48.63], [-7.84, 0.84, 48.69], [-5.67, -11.04, 47.53], [-4.51, -4.25, 47.46], [-5.95, 2.73, 46.52], [-4.94, -7.49, 46.25], [-2.78, -2.51, 45.44], [-10.51, -4.66, 45.2], [-4.87, 3.82, 44.38], [-4.83, -4.57, 43.43], [-7.76, 0.92, 42.65], [-5.53, -8.08, 42.44], [-2.17, -1.9, 41.57], [-5.96, -5.71, 41.29], [-4.71, 3.99, 40.53], [-2.88, -5.41, 40.27], [-10.67, -4.82, 39.38], [-2.9, -2.64, 39.19], [-5.84, 2.86, 38.4], [-5.8, -5.53, 37.44], [-5.67, -8.24, 36.66], [-7.9, 0.78, 36.46], [-5.64, -11.0, 35.58], [-4.66, -4.4, 35.31], [-6.0, 2.69, 34.55], [-4.94, -7.49, 34.28], [-2.77, -2.49, 33.4], [-10.53, -4.66, 33.2], [-4.87, 3.82, 32.42], [-4.81, -4.59, 31.48], [-7.69, 0.94, 30.63], [-5.41, -8.0, 30.48], [-2.24, -2.0, 29.59], [-5.75, -5.52, 29.25], [-9.78, -6.79, 28.92], [-2.93, -5.51, 28.29], [-10.59, -4.78, 27.38], [-2.8, -2.55, 27.11], [-5.77, 2.89, 26.8]], "relaxed_positions_A": [[-2.79, -2.78, 6.51], [-5.59, 0.01, 6.79], [-2.84, -5.56, 6.52], [-5.64, 2.87, 6.52], [-4.23, -1.36, 8.46], [-2.8, 0.01, 8.42], [-5.58, -2.79, 8.42], [-1.45, -1.36, 8.44], [-4.22, -4.14, 8.44], [-7.04, 1.43, 8.43], [-5.61, 0.02, 10.47], [-2.78, -2.78, 10.47], [-5.67, 2.84, 10.45], [-2.81, -5.53, 10.45], [-7.05, 1.45, 12.4], [-5.58, -2.8, 12.4], [-2.79, -0.0, 12.4], [-4.23, -4.13, 12.4], [-1.45, -1.34, 12.4], [-4.24, -1.35, 12.41], [-2.81, -2.77, 14.37], [-5.6, 0.01, 14.37], [-2.82, -5.54, 14.37], [-5.66, 2.85, 14.37], [-4.24, -1.35, 16.34], [-2.79, -0.0, 16.35], [-5.58, -2.8, 16.35], [-1.45, -1.34, 16.35], [-4.23, -4.13, 16.35], [-7.05, 1.45, 16.35], [-5.62, 0.02, 18.32], [-2.79, -2.79, 18.32], [-5.66, 2.84, 18.32], [-2.82, -5.54, 18.32], [-7.08, 1.44, 20.27], [-5.53, -2.78, 20.26], [-2.76, 0.02, 20.28], [-4.25, -4.13, 20.29], [-1.48, -1.34, 20.28], [-4.27, -1.37, 20.29], [-2.79, -2.76, 22.33], [-5.57, 0.03, 22.41], [-2.84, -5.55, 22.27], [-5.69, 2.83, 22.24], [-4.34, -1.39, 24.28], [-2.68, 0.06, 24.15], [-5.54, -2.79, 24.13], [-1.48, -1.3, 24.16], [-4.32, -4.16, 24.24], [-7.13, 1.4, 24.29], [-8.36, -8.37, 6.51], [-5.53, -11.17, 6.79], [-2.87, 0.03, 6.52], [-5.58, -8.32, 6.52], [-4.26, 4.23, 8.46], [-8.36, -5.58, 8.42], [-5.6, 2.8, 8.42], [-7.01, -6.95, 8.44], [-4.24, 1.45, 8.44], [-1.44, 1.43, 8.43], [-5.55, -11.16, 10.47], [-8.35, -8.38, 10.47], [-5.61, -8.34, 10.45], [-2.84, 0.06, 10.45], [-1.46, 1.45, 12.4], [-5.6, 2.79, 12.4], [-8.36, -5.59, 12.4], [-4.26, 1.46, 12.4], [-7.01, -6.93, 12.4], [-4.27, 4.25, 12.41], [-2.83, 2.82, 14.37], [-0.01, 0.01, 14.37], [-2.85, 0.05, 14.37], [-5.6, -8.33, 14.37], [-4.27, 4.25, 16.34], [-8.36, -5.59, 16.35], [-5.6, 2.79, 16.35], [-7.01, -6.93, 16.35], [-4.26, 1.46, 16.35], [-1.46, 1.45, 16.35], [-0.02, 0.02, 18.32], [-2.82, 2.8, 18.32], [-5.6, -8.34, 18.32], [-2.84, 0.06, 18.32], [-1.47, 1.44, 20.29], [-5.56, 2.81, 20.28], [-8.31, -5.58, 20.25], [-4.28, 1.47, 20.27], [-7.04, -6.93, 20.27], [-4.29, 4.25, 20.3], [-8.35, -8.35, 22.29], [-11.13, -5.57, 22.36], [-2.92, 0.04, 22.24], [-5.59, -8.31, 22.25], [-4.31, 4.25, 24.17], [-8.28, -5.56, 24.1], [-5.51, 2.85, 24.15], [-7.04, -6.9, 24.19], [-4.34, 1.46, 24.18], [-1.48, 1.44, 24.18], [-8.39, -2.78, 6.51], [-5.56, -5.58, 6.79], [-8.43, -5.56, 6.52], [-5.61, -2.72, 6.52], [-4.2, -6.95, 8.46], [-2.77, -5.58, 8.42], [-5.55, -8.38, 8.42], [-7.04, -1.36, 8.44], [-9.81, -4.14, 8.44], [-7.01, -4.16, 8.43], [-5.58, -5.57, 10.47], [-8.38, -2.78, 10.47], [-5.64, -2.75, 10.45], [-8.4, -5.53, 10.45], [-7.02, -4.14, 12.4], [-5.55, -8.39, 12.4], [-8.39, -0.0, 12.4], [-9.82, -4.13, 12.4], [-7.04, -1.34, 12.4], [-4.21, -6.94, 12.41], [-8.4, -2.77, 14.37], [-5.57, -5.58, 14.37], [-8.41, -5.54, 14.37], [-5.63, -2.74, 14.37], [-4.21, -6.94, 16.34], [-8.39, -0.0, 16.35], [-5.55, -8.39, 16.35], [-7.04, -1.34, 16.35], [-9.82, -4.13, 16.35], [-7.02, -4.14, 16.35], [-5.59, -5.57, 18.32], [-8.38, -2.79, 18.32], [-5.63, -2.75, 18.32], [-8.41, -5.54, 18.32], [-7.05, -4.15, 20.27], [-5.5, -8.37, 20.26], [-8.34, 0.02, 20.26], [-9.83, -4.13, 20.28], [-7.07, -1.34, 20.28], [-4.23, -6.95, 20.28], [-8.38, -2.76, 22.31], [-5.54, -5.57, 22.38], [-8.4, -5.53, 22.26], [-5.64, -2.76, 22.27], [-4.28, -6.95, 24.25], [-8.34, 0.01, 24.13], [-5.47, -8.36, 24.1], [-7.09, -1.33, 24.25], [-9.89, -4.14, 24.18], [-7.08, -4.17, 24.26], [-8.6, -2.79, 49.52], [-8.42, -5.41, 48.66], [-5.02, -2.0, 48.72], [-8.48, -8.28, 47.56], [-7.31, -1.49, 47.49], [-3.14, -0.1, 46.55], [-7.74, -4.73, 46.28], [-5.58, 0.25, 45.46], [-7.69, -7.49, 45.23], [-2.05, 0.99, 44.41], [-7.64, -1.81, 43.46], [-4.95, -1.91, 42.67], [-8.34, -5.32, 42.47], [-4.97, 0.86, 41.6], [-8.77, -2.95, 41.32], [-1.9, 1.15, 40.56], [-5.68, -2.65, 40.29], [-7.86, -7.65, 39.41], [-5.71, 0.11, 39.22], [-3.03, 0.02, 38.43], [-8.6, -2.77, 37.47], [-8.47, -5.48, 36.69], [-5.08, -2.06, 36.49], [-8.45, -8.24, 35.6], [-7.47, -1.64, 35.34], [-3.18, -0.15, 34.58], [-7.74, -4.73, 34.31], [-5.57, 0.27, 33.43], [-7.71, -7.49, 33.23], [-2.05, 0.99, 32.45], [-7.64, -1.82, 31.54], [-4.89, -1.86, 30.7], [-8.24, -5.24, 30.53], [-5.06, 0.77, 29.62], [-8.58, -2.76, 29.32], [-7.0, -9.61, 28.92], [-5.75, -2.73, 28.38], [-7.79, -7.59, 27.39], [-5.59, 0.25, 27.11], [-2.94, 0.09, 26.79], [-5.79, -5.58, 49.52], [-5.61, -8.21, 48.66], [-7.83, 0.8, 48.72], [-5.67, -11.08, 47.56], [-4.5, -4.29, 47.49], [-5.95, 2.7, 46.55], [-4.93, -7.53, 46.28], [-2.77, -2.54, 45.46], [-10.5, -4.7, 45.23], [-4.86, 3.78, 44.41], [-4.83, -4.61, 43.46], [-7.76, 0.88, 42.67], [-5.53, -8.12, 42.47], [-2.16, -1.94, 41.6], [-5.96, -5.74, 41.32], [-4.71, 3.95, 40.56], [-2.87, -5.45, 40.29], [-10.67, -4.85, 39.41], [-2.9, -2.68, 39.22], [-5.84, 2.82, 38.43], [-5.79, -5.57, 37.47], [-5.66, -8.27, 36.69], [-7.89, 0.74, 36.49], [-5.64, -11.04, 35.6], [-4.66, -4.44, 35.34], [-5.99, 2.65, 34.58], [-4.93, -7.53, 34.31], [-2.76, -2.53, 33.43], [-10.52, -4.7, 33.23], [-4.86, 3.78, 32.45], [-4.82, -4.61, 31.54], [-7.69, 0.93, 30.7], [-5.44, -8.03, 30.53], [-2.25, -2.02, 29.64], [-5.76, -5.54, 29.31], [-9.81, -6.82, 28.93], [-2.94, -5.53, 28.38], [-10.6, -4.8, 27.4], [-2.79, -2.55, 27.14], [-5.76, 2.9, 26.8]], "largest_force_eV_per_A": 0.056}, "run_times": ["structure search with the learned potential PET-MAD and D3 (230 atoms): 815 s on 16 vCPUs (AMD EPYC).", "r²SCAN+rVV10 potentials and edges of a bulk crystal in our DFT code, 2 runs (10 to 20 atoms): 10 to 27 s each on 16 vCPUs (AMD EPYC).", "HSE06 band edges of a bulk crystal in our DFT code, 2 runs (10 to 20 atoms): 11 to 43 s each on 16 vCPUs (AMD EPYC).", "r²SCAN+rVV10 relaxation of a slab in our DFT code, 5 runs (80 to 230 atoms): 112 to 2,215 s each on 16 vCPUs (Intel Xeon).", "r²SCAN+rVV10 single point of a slab in our DFT code, 5 runs (80 to 230 atoms): 107 to 1,493 s each on 16 vCPUs (Intel Xeon)."]}